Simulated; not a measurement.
{"formula": "Sr4RhTi3O12", "space_group": "C2/m", "property": "orbital make-up of the electronic states", "method": {"name": "r²SCAN, with Löwdin's projections of the states", "program": "our DFT code", "known_error": "In our tests on 61 crystals, our DFT code and VASP agreed within 0.05 eV on a centre and 1 point on a share nine times in ten, but another choice of orbitals often changes a share by 10 to 60% of itself, and typically moves a centre by 0.1 eV, or by 0.3 for an early metal's d and 0.7 for a metal's p."}, "notes": ["Our DFT code projects the states on free atoms' orbitals, made orthogonal by Löwdin's method, and our own script averages over energy, so counts and shares are approximate.", "A shell's centre is the mean energy of the middle 80% of its filled states, over all its element's atoms, and its marks are the means around their 10% and 90% points. Its count includes its share of the bonds, so a formally empty shell has one too.", "What a shell has below the lowest energy that is counted, as in the 2s bands of N, O and F, is left out, so its count can be short.", "Energies are from the Fermi level, and states are counted down to −12 eV. A shell may have gaps between its marks, so its centre is a mean and needn't be a level. Weight in a distant band can pull a mark far out, and the centre too.", "Densities of states are of both spins, and are converged to about 5%, except beside narrow peaks and in dips. Those at the Fermi level are averaged over about 0.1 eV, so beside a steep edge they take in its tail.", "The rest of the states lies in shells that aren't named, such as most elements' outer s, or in no orbital, as between the atoms. Most metals' empty p shells aren't projected on, so their neighbours' counts and shares take in part of that weight.", "The empty d shell of Sr is projected on for the shares, and not for the counts.", "The d shell of Sr is wide enough to take in part of the neighbours' states, so its weight at the Fermi level can be too high.", "The remaining notes are on the crystal's structure and ground state.", "Without a U, r²SCAN can turn an insulating oxide or halide with moments into a metal.", "r²SCAN can give a metal moments that are too large, or that the real one lacks, and can choose the wrong order."], "caution": "The crystal's structure or ground state is in some doubt; see the notes after the results.", "values": {"filled_shells": {"Rh 4d": {"electrons_per_atom": 6.9, "centre_eV": -3.61, "lower_mark_eV": -6.2, "upper_mark_eV": -0.2}, "Ti 3d": {"electrons_per_atom": 2.0, "centre_eV": -3.96, "lower_mark_eV": -5.3, "upper_mark_eV": -2.0}, "O 2p": {"electrons_per_atom": 5.0, "centre_eV": -3.03, "lower_mark_eV": -5.2, "upper_mark_eV": -1.2}}, "states_at_the_fermi_level_per_eV_per_atom": 0.27, "mean_states_per_eV_per_atom_in_ranges_from_the_fermi_level": {"−1.5 to 0 eV": 0.4, "−0.3 to 0 eV": 0.31, "0 to 0.3 eV": 0.13, "0 to 1.5 eV": 0.033}, "shares_at_the_fermi_level_percent": {"Rh 4d": 50, "O 2p": 43, "Ti 3d": 3, "Sr 4d": 2, "the rest": 2}, "states_at_the_fermi_level_per_eV_per_atom_of_its_element": {"Sr 4d": 0.033, "Rh 4d": 2.74, "Ti 3d": 0.057, "O 2p": 0.19}}, "structure": {"cell": {"a": 7.782, "b": 7.837, "c": 7.823, "beta": 90.02}, "sites": [["Sr", "8j", 0.2497, 0.2501, 0.2517], ["Rh", "2a", 0, 0, 0], ["Ti", "2b", 0, 0.5, 0], ["Ti", "2c", 0, 0, 0.5], ["Ti", "2d", 0, 0.5, 0.5], ["O", "4g", 0, 0.2528, 0], ["O", "4h", 0, 0.2508, 0.5], ["O", "4i", 0.0211, 0, 0.7463], ["O", "4i", 0.2502, 0, 0.4803], ["O", "4i", 0.2507, 0, 0.0209], ["O", "4i", 0.4804, 0, 0.7498]], "relaxed_in": "r²SCAN", "starting_structure": "a guess, made by putting other elements into another crystal's structure, and relaxing or resizing it with learned potentials"}, "ground_state": {"method": "r²SCAN", "program": "our DFT code", "energy_above_hull_meV_per_atom": 3, "magnetic_order": "ferromagnetic"}, "notes_on_the_results": {"notes": ["Within 1.5 eV of the Fermi level the density of states, per eV and atom and averaged over about 0.1 eV, is highest (0.77) at the lower end of that range. Unaveraged, it is under 0.002, as in a gap or a very light band, from about +0.63 to +1.68 eV.", "The remaining notes are on the crystal's structure and ground state.", "The crystal's relaxation began in space group P-1 with 20 atoms in the primitive cell, and ended within 0.03 Å of the higher symmetry of space group C2/m.", "The ground state's Fermi level lies about 0.6 eV below a gap of about 1.0 eV, with 1 hole between them for every 20 atoms.", "The ground state leaves out spin–orbit coupling, which is strong on Rh, and can change or remove the moments, and with them the order and any gap."]}, "run_times": {"this_property": ["Our DFT code, r²SCAN single point with density of states, 2 runs (20 atoms, 245 k-points, 1,296-point k-mesh for the density of states, spin-polarised): 5.7 to 6.1 min each on 16 vCPUs (AMD EPYC).", "Of these, the runs added for the analysis of the shells (methods run: r²SCAN) used 97 vCPU-minutes.", "Of these, the runs added for the analysis of the Fermi level (methods run: r²SCAN) used 91 vCPU-minutes.", "A calculation may also rest on runs that weren't added for it."]}}